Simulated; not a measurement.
{"what": "One Br atom of 25 eV hits bare Si(100), with buckled dimers (p(2×2)), along the normal, as an ion from a plasma would", "aimed_at": "a point 0.1 Å from the highest Si atom", "series": "Other records change one of the energy, the projectile, the angle, the aim and the surface.", "method": "Born–Oppenheimer dynamics on r²SCAN forces from plane-wave PAW DFT in VASP, at a cutoff of 400 eV, with the PAW files Si_GW, H_GW and Br_GW, the Γ point, Gaussian smearing of 0.08 eV and no dipole correction. Our script moved the atoms by velocity Verlet, with a varying time step. The slab was relaxed in r²SCAN, to forces of 0.04 eV/Å, and starts at rest, with no thermal or zero-point motion. The Br arrives as a neutral atom with 25 eV far from the surface, and stands for an ion that has been neutralised on its way in. It starts spin-polarised, and the total spin is free to change. The atoms at the slab's back are on weak springs, with friction and a mass of at least 16 daltons, so that they take up the shock as a deep solid would. Atoms over 6.1 Å to the side of the first contact have a weaker friction, which takes up what would have spread sideways, unless the projectile has touched them or they're off their sites. Spin-polarised states are tried as atoms come loose. They're also tried every 70 steps while a bond is broken. From 326 fs on, up to 32 more trials come every four steps while a recoil of B, C, N, O, S, Se, Mo or W that has been torn from its bonds has no moment, or has come back with a high spin (when a lower one is tried), and up to 20 of them every ten steps while a bond is broken and there's no spin. A torn recoil counts as loose. If a trial's state is lower, and the atom or group that gains the moment is loose, that gets the difference back as motion, having been pulled back by too high a state. Otherwise the difference is lost. Whatever comes clear of the slab is taken out of the cell, and its energy is corrected for the rest of its way by calculating it and the slab apart. The run ends 60 fs after the last atom had 1 eV or was on its way out, or at a limit of time or steps. It goes on for up to 510 fs after the hardest collision while a halogen, or a projectile heavier than He, is driven in and most of the energy is potential, since it may then rebound. If a bond has changed, an atom other than H is over 2 Å from its place, or the slab has gained or lost an atom, it's then relaxed with its back held, which is a sudden quench. Any fall to another spin state that VASP made by itself, between trials, counts in the total's error.", "surface": "The slab was cut from the bulk crystal, with 7 atomic layers and an H-capped back. The lowest 2 layers and their H are held. The p(2×2) buckling stands in for the real face's closely related c(4×2). For this impact it was repeated sideways, to 2 times the area and thickened by 2.7 Å of its crystal. The cell is Si₁₄₄H₃₂, over 236 Å², and 11.9 Å thick. Here only 64 atoms count as its back, and the rest are free.", "known_errors": "This is one trajectory, and no yield or mean. The first collision changes smoothly with the aim and the energy, but what leaves and what damage stays can change wholly with a shift of a few tenths of an Å, as a real surface's vibrations would bring. The surface is undamaged, where one under a plasma is soon disordered. The electrons stay in their ground state, so an ion's neutralisation energy and any heating of the electrons are left out. Along the part of its path that lies no more than 1 Å outside the slab, Lindhard and Scharff's formula puts the projectile's loss to them at 0.8 eV (3% of its energy), which is only a rough guide for so slow an atom. The usual cells' sizes and frictions were tested with the learned potential NEP89 and a ZBL repulsion, on 780 impacts of Ar at 25 to 75 eV on 13 surfaces, against cells of about 800 to 1,500 atoms, which for the amorphous ones were wider but no deeper. The projectile's fate was the same in 97%, and the energy that it kept differed by a mean 0.4% of the impact's. Where either cell lost an atom off its top, both lost as many in about 70%. The counts of broken bonds differed by 28% of their mean. This sort of impact hasn't been checked against measurements.", "depths": "Depths count down from the host's top, which is the highest atom of its own elements in the slab at rest, outside any loose molecule, and are negative above that. Bonds are judged by distance.", "first_atoms_near_the_line_of_flight_in_r²SCAN": [{"atom": "Si", "depth_Å": 0.01, "off_the_line_by_Å": 0.1, "bonded_to": "3 Si", "its_shortest_bond_Å": 2.32}, {"atom": "Si", "depth_Å": 1.45, "off_the_line_by_Å": 1.82, "bonded_to": "4 Si"}, {"atom": "Si", "depth_Å": 1.45, "off_the_line_by_Å": 1.99, "bonded_to": "4 Si"}, {"atom": "Si", "depth_Å": 4.31, "off_the_line_by_Å": 1.22, "bonded_to": "4 Si"}], "outcome_in_r²SCAN": "The Br stays, and once relaxed lies 0.1 Å beneath the host's top, bonded to 2 Si (2.43 to 2.64 Å). Nothing leaves within 395 fs. Once relaxed, atoms of the slab that have moved by over 1 Å: 3 Si (the deepest began 4.3 Å beneath the host's top), of which 1 took a like atom's place. The furthest move is 4.40 Å. Bonds between its remaining atoms that are broken: 5 Si–Si. New ones: 7 Si–Si (2.31 to 2.49 Å).", "the_trajectory_in_r²SCAN": {"fs": 395, "steps": 198, "the_projectile's_greatest_depth_Å": 2.05, "its_closest_approaches_Å": {"Si": 1.6}, "greatest_kinetic_energy_of_one_of_the_slab's_atoms_eV": {"Si": {"in_the_trajectory": 19.06, "from_a_head-on_collision_of_two_free_atoms": 19.24}}, "where_the_energy_is_at_the_end_eV": {"the_motion_of_all_that_left": 0.0, "the_motion_of_all_that_stayed": 7.13, "potential_energy": 10.36, "taken_up_by_friction": 7.32, "lost_by_the_total's_error": 0.17}, "some_steps": {"columns": ["fs", "the projectile's depth, Å", "its kinetic energy, eV", "its nearest atom, Å", "the slab's kinetic energy, eV", "the potential energy, eV"], "rows": [[1.1, -3.96, 25.6, "Si 3.97", 0.0, -0.6], [9.1, -3.33, 26.09, "Si 3.34", 0.0, -1.08], [17.0, -2.7, 27.15, "Si 2.70", 0.03, -2.15], [24.7, -2.07, 27.67, "Si 2.05", 0.08, -2.73], [33.0, -1.45, 15.36, "Si 1.60", 5.39, 4.34], [48.0, -0.83, 5.14, "Si 2.54", 19.81, 0.08], [66.2, -0.2, 4.86, "Si 2.73", 13.29, 6.8], [102.8, 1.04, 4.1, "Si 2.35", 9.51, 11.31], [210.7, 1.85, 0.47, "Si 2.35", 9.46, 12.03], [314.0, 0.0, 1.34, "Si 2.69", 7.42, 10.62], [395.0, -0.91, 0.55, "Si 2.31", 6.59, 10.36]]}}, "the_hardest_collision": {"about": "The step with the greatest force on the projectile, before anything had left. Its potential energy counts from the slab at rest and the projectile far away, and is a single point in each method on r²SCAN's structures. ", "fs": 33.0, "depth_Å": -1.45, "nearest_atom": "Si", "distance_Å": 1.6, "r²SCAN_force_eV_per_Å": 38.6, "the_projectile's_kinetic_energy_eV": 15.36, "potential_energy_eV": {"r²SCAN": 4.33, "r²SCAN+rVV10": 4.22, "PBEsol": 4.05, "RPBE": 5.02, "HSE06": 4.46}, "the_methods'_spread": "0.97 eV, which is 4% of the impact's energy"}, "afterwards": {"about": "The slab was relaxed in r²SCAN to forces of 0.05 eV/Å, which can leave a few tenths of an eV of strain. The lasting energy is that of this slab over the untouched slab's and the free projectile's. The other methods' are single points on r²SCAN's structures. One k-point couples the damage to its periodic images, so each method's value includes +0.73 eV, by which a shifted 2×2 mesh changes r²SCAN's on the same structures.", "methods_on_its_sign": "they agree", "starting_places_with_no_like_atom_within_1_Å": "2 Si", "net_moment_before_and_after_μB": [0.0, 1.0], "the_projectile's_place": "-0.17 0.18 -0.15", "the_furthest_moves_of_over_1_Å": ["Si from -0.09 -0.03 -0.01 to 0.83 -0.96 -4.21", "Si from 0.79 -0.92 -4.31 to 0.81 -0.94 -6.70", "Si from 1.47 -1.60 -0.71 to 2.14 -2.25 0.07"]}, "starting_structure": {"about": "36 atoms at and beneath the first contact, relaxed in r²SCAN. All places are in Cartesian Å, with x and y from the aim, and z from the host's top. The line of flight crosses x = y = 0 at z = -0.01.", "cell": [[10.872, 10.872, 0.0], [-10.872, 10.872, 0.0], [0.0, 0.0, 25.9]], "r²SCAN_gap_on_these_k-points_eV": 0.43, "atoms": ["Si 4.44 0.87 0.00", "Si -1.00 -4.56 0.00", "Si -1.00 6.31 0.00", "Si -6.43 0.87 0.00", "Si -0.09 -0.03 -0.01", "Si -3.97 3.84 -0.70", "Si 1.47 -1.60 -0.71", "Si 2.88 2.43 -0.71", "Si -2.56 -3.00 -0.71", "Si 0.66 -3.66 -1.43", "Si -4.78 1.78 -1.43", "Si 6.10 1.78 -1.43", "Si 3.53 -0.79 -1.44", "Si -1.91 4.65 -1.43", "Si -1.91 -6.22 -1.43", "Si 0.82 1.62 -1.45", "Si -1.75 -0.95 -1.45", "Si 3.69 4.49 -1.45", "Si -4.62 -3.81 -1.45", "Si -0.55 3.14 -2.67", "Si -3.26 0.42 -2.67", "Si 4.89 -2.30 -2.68", "Si 2.17 -5.02 -2.67", "Si 2.18 0.41 -2.98", "Si -0.54 -2.30 -2.98", "Si 4.90 3.13 -2.98", "Si -3.26 -5.02 -2.98", "Si -1.93 1.80 -4.08", "Si 0.84 4.47 -4.08", "Si -4.60 -0.96 -4.08", "Si 3.51 -3.64 -4.08", "Si 0.79 -0.92 -4.31", "Si 3.55 1.75 -4.31", "Si -1.88 -3.68 -4.31", "Si -0.60 0.47 -5.55", "Si 2.19 -2.32 -5.55"]}, "run_times": ["r²SCAN relaxation in VASP (176 atoms): 1,310 s on 32 vCPUs (Intel Xeon).", "single points of a free atom or molecule in VASP, in several spin states (r²SCAN) (1 atoms): 69 s on 16 vCPUs (AMD EPYC).", "a leg of a r²SCAN trajectory in VASP, 5 runs (177 atoms): 6,431 to 7,531 s each on 32 vCPUs (AMD EPYC, Intel Xeon).", "r²SCAN relaxation in VASP, after an impact (177 atoms): 8,506 s on 32 vCPUs (Intel Xeon).", "single points in VASP (r²SCAN, r²SCAN+rVV10, PBEsol, RPBE), 3 runs (176 to 177 atoms): 286 to 1,168 s each on 32 vCPUs (AMD EPYC, Intel Xeon).", "single points of a free atom or molecule in VASP, in several spin states (r²SCAN, r²SCAN+rVV10, PBEsol, RPBE) (1 atoms): 70 s on 16 vCPUs (AMD EPYC).", "single point in VASP (r²SCAN), 2 runs (176 to 177 atoms): 540 to 938 s each on 32 vCPUs (AMD EPYC, Intel Xeon).", "r²SCAN single point in VASP, with Bader's charges by critic2 (176 atoms): 283 s on 32 vCPUs (AMD EPYC).", "single points in VASP (r²SCAN, HSE06), 2 runs (176 to 177 atoms): 1,723 to 3,671 s each on 32 vCPUs (AMD EPYC, Intel Xeon).", "single points of a free atom or molecule in VASP, in several spin states (r²SCAN, HSE06) (1 atoms): 42 s on 16 vCPUs (AMD EPYC)."]}